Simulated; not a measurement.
{"property": "nucleation of a metal on a surface: a small cluster, flat against heaped", "metal": "Rh", "atoms": 3, "substrate": "monolayer MoTe₂", "series": ["Rh clusters on monolayer MoTe₂, by the number of atoms", "Clusters of 3 atoms on monolayer MoTe₂, by the metal", "Clusters of 3 Rh atoms, by the substrate"], "slab": "It's one free-standing layer. Its cell has 48 atoms.", "method": "Plane-wave PAW DFT, with a dipole correction, a 2×2 k-mesh and 0.03 eV of Gaussian smearing, from which the energies are extrapolated to none. r²SCAN+rVV10 (cutoff 450 eV) chose the structures. PBEsol (420 eV) and rev-vdW-DF2 (420 eV) relaxed those again wherever they give a value, with no wider search. Each of these has its own lattice constant. In the DFT code each final energy had a search for lower electronic states with collinear spins, which doesn't try every magnetic order. There is no spin–orbit, zero-point or thermal term, and no vibrations were calculated. The free atom is in each method's lowest state, which needn't be the real atom's.", "search": "The learned potentials PET-MAD-S v1.6.0 and PET-OMat-S v1.0.0 (with D3) and a third one relaxed 370 random, grown and altered starts, and any that split or came within 4.3 Å of its periodic image was dropped. r²SCAN+rVV10 at 450 eV on a 1×1 k-mesh shifted off Γ began to relax 11 of their low structures, and went on with 5, of which 3 had the full settings. A potential also chose some of the relaxations' steps, but every structure here ends on DFT's own forces (at most 0.06 eV/Å, or 0.08 in the other relaxed methods).", "definitions": "A cluster is heaped if an atom sits on top of others, or stands over 1.2 Å above one and clearly further from the slab, so an upright one counts. Any other is called flat, and can be tilted, puckered or even three-dimensional. Either may be a saddle. One under which a bond of the slab has parted counts apart, as reacted. Reactions, alloying and defects weren't searched for. But for their difference, the energies are of the lower of flat and heaped, and a positive binding is a gain.", "known_errors": "This method missed our own marks against measurements. In r²SCAN+rVV10, dimers' binding on metals had a median error of 47% (0.09 eV; always guessing the measured median gives 34%), too strong in 6 of 14, with the right sign in 10 of 11 changes over 0.1 eV. Lone atoms' binding, nearly all on metals, had a median error of 26% (0.53 eV; always guessing the measured median gives 15%), too strong in 21 of 26, with the right sign in 48 of 62 changes over 0.1 eV. Whether the flat cluster of six is the lower gave the observed wetting in 50 of 59 pairs, and wrongly said 'wets' in 9 and 'does not wet' in 0, while guessing that metals alone are wetted gets 50. No nitride, silica or passivated face was among these. A search of twice the effort from another seed, on 25 random pairs of this sort, ended over 0.1 eV lower for 8 of 129 structures and as much higher for 1 (by at most 1.2 eV, or 11% of that one's binding against free atoms). It found 6 forms that the first hadn't, and missed 3. With a denser mesh (and a metal one layer thicker) or a wider sheet, the binding per atom of 12 clusters of four against free atoms moved by at most 0.09 eV (2%). Heaped less flat moved by at most 0.11 eV (10% of its mean size), but for one case whose new search missed the lowest heap, by 2.0 eV.", "doubts": ["Some of these results are doubtful; see the notes after them."], "energies_eV": {"binding per atom, against lone adatoms": {"r²SCAN+rVV10": 0.38, "PBEsol": 0.39, "rev-vdW-DF2": 0.42}, "binding of the last atom, against a lone adatom": {"r²SCAN+rVV10": -0.33, "PBEsol": -0.3, "rev-vdW-DF2": -0.31}, "energy per atom over the bulk metal": {"r²SCAN+rVV10": 2.34, "PBEsol": 2.35, "rev-vdW-DF2": 2.32}, "binding per atom, against free atoms": {"r²SCAN+rVV10": 3.45, "PBEsol": 4.32, "rev-vdW-DF2": 3.79}}, "agreement_on_the_sign": {"binding per atom, against lone adatoms": "all 3 methods agree"}, "forms_not_found": {"heaped": "Of the heaped structures that r²SCAN+rVV10 followed, 1 became flat."}, "reacted_over_the_lowest_intact_in_r²SCAN+rVV10_eV": -2.26, "structures_in_r²SCAN+rVV10": {"surface_cell_ang": [[14.16, 0.0], [7.08, 12.26]], "flat": {"shape": "planar", "raised_atoms": 0, "distances_between_neighbours_ang": [2.47, 2.47], "each_atom's_nearest_in_the_slab_ang": ["Te 2.49, Te 2.50, Te 2.52", "Te 2.49, Te 2.50, Te 2.52", "Te 2.76, Te 2.76"], "heights_over_the_clean_slab's_highest_atom_but_H_ang": [1.29, 1.29, 2.06], "largest_move_of_a_slab_atom_but_H_ang": 0.25, "bader_charge_e": -0.57, "atoms'_Hirshfeld_moments_muB": [0.1, 0.1, 0.8], "moment_of_the_cell_muB": 1.0, "highest_filled_and_lowest_empty_level_on_the_mesh_from_the_vacuum_eV": [-4.74, -4.34], "binding_within_the_cluster_lifted_off_and_frozen_eV": 4.52, "binding_of_that_frozen_cluster_to_the_slab_eV": 5.82, "distance_to_its_periodic_image_ang": 10.5, "atoms_from_its_middle_ang": ["Rh -1.34 1.35 -0.26", "Rh 0.50 -1.83 -0.26", "Rh 0.84 0.49 0.51"], "nearest_slab_atoms_ang": ["Te -1.51 -0.87 -1.37", "Te 0.58 2.38 -1.48", "Te 2.35 -0.69 -1.48", "Te 0.42 -3.99 -1.55", "Te -3.25 2.36 -1.55", "Mo -1.35 1.29 -3.22", "Mo 0.45 -1.81 -3.22"]}, "reacted": {"shape": "planar", "distances_between_neighbours_ang": [2.68, 2.86, 2.87], "each_atom's_nearest_in_the_slab_ang": ["Mo 2.39, Te 2.48, Te 2.49, Te 2.52", "Te 2.59, Te 2.60, Mo 2.68, Mo 2.69, Mo 2.73, Te 2.74", "Te 2.60, Te 2.60, Mo 2.68, Mo 2.68, Mo 2.71, Te 2.72"], "heights_over_the_clean_slab's_highest_atom_but_H_ang": [-0.07, -1.0, -0.99], "slab_bonds_parted": {"Mo–Te": 3}, "largest_move_of_a_slab_atom_but_H_ang": 1.23, "bader_charge_e": -1.16, "atoms'_Hirshfeld_moments_muB": [0.0, 0.1, 0.1], "moment_of_the_cell_muB": 1.0, "highest_filled_and_lowest_empty_level_on_the_mesh_from_the_vacuum_eV": [-4.4, -4.25], "distance_to_its_periodic_image_ang": 11.5, "atoms_from_its_middle_ang": ["Rh 1.36 -0.79 0.62", "Rh -1.35 -0.77 -0.31", "Rh -0.01 1.56 -0.30"], "nearest_slab_atoms_ang": ["Mo 0.93 -0.52 -1.72", "Te 2.20 1.51 1.05", "Te -0.21 -2.68 1.03", "Te 3.53 -2.07 0.75", "Te -2.20 1.26 1.07", "Mo -2.01 3.20 -1.02", "Mo -3.78 0.13 -1.02", "Mo 1.99 3.19 -1.12", "Te -0.01 4.10 0.68", "Mo -1.79 -3.34 -1.12", "Te -1.61 0.92 -2.45", "Te -3.57 -2.05 0.68", "Mo 3.59 0.26 -1.10", "Mo 1.60 -3.26 -1.09"]}}, "lone_adatom": {"binding_against_the_free_atom_eV": {"r²SCAN+rVV10": 3.06, "PBEsol": 3.93, "rev-vdW-DF2": 3.37}, "in_r²SCAN+rVV10": {"each_atom's_nearest_in_the_slab_ang": ["Te 2.49, Te 2.49, Te 2.49"], "heights_over_the_clean_slab's_highest_atom_but_H_ang": [1.2], "largest_move_of_a_slab_atom_but_H_ang": 0.2, "bader_charge_e": -0.24, "atoms'_Hirshfeld_moments_muB": [0.5], "moment_of_the_cell_muB": 1.0, "highest_filled_and_lowest_empty_level_on_the_mesh_from_the_vacuum_eV": [-4.8, -4.52]}}, "free_atom's_unpaired_electrons": {"r²SCAN+rVV10": 3.0, "PBEsol": 3.0, "rev-vdW-DF2": 3.0, "HSE06+D3(BJ)": 3.0}, "bulk_metal_cohesive_energy_eV": {"r²SCAN+rVV10": 5.79, "PBEsol": 6.68, "rev-vdW-DF2": 6.11}, "clean_slab_in_r²SCAN+rVV10": {"band_edges_from_the_vacuum_on_a_3x3_mesh_through_Gamma_eV": [-5.07, -3.9]}, "other_runs": "Those of the lone adatom, the clean slab and the other references are in this pair's record of two atoms, and each smaller cluster's in its own.", "notes_on_the_results": {"doubts": ["An atom of the heaped cluster of 2 lies 1.2 Å below the slab's highest atom but H, and so in the surface or a hollow of it.", "With 3 Rh a reacted structure lies lower in r²SCAN+rVV10, so the intact ones that the energies use are only metastable."]}, "run_times": ["relaxations with a learned potential, and not DFT, 3 runs (51 atoms): 1 to 18 s each on one shared H100.", "search for a cluster's structures on the learned potential PET-MAD-S v1.6.0 (51 atoms): 431 s on 8 vCPUs (AMD EPYC).", "search for a cluster's structures on the learned potential PET-OMat-S v1.0.0 (51 atoms): 166 s on 8 vCPUs (AMD EPYC).", "r²SCAN+rVV10 points of a first look at a cluster, in the DFT code, 6 runs (51 atoms): 178 to 537 s each on 8 vCPUs (AMD EPYC, Intel Xeon).", "r²SCAN+rVV10 points of a first look at a cluster (first steps chosen on PET-MAD-S v1.6.0, corrected to them), in the DFT code, 2 runs (51 atoms): 190 to 400 s each on 8 vCPUs (AMD EPYC, Intel Xeon).", "r²SCAN+rVV10 points of a first look at a cluster (first steps chosen on PET-OMat-S v1.0.0, corrected to them), in the DFT code, 3 runs (51 atoms): 351 to 693 s each on 8 vCPUs (AMD EPYC, AMD EPYC 9755, Intel Xeon).", "r²SCAN+rVV10 points that relax a cluster, in the DFT code, 2 runs (51 atoms): 161 to 303 s each on 8 vCPUs (AMD EPYC, Intel Xeon).", "r²SCAN+rVV10 points that relax a cluster (first steps chosen on PET-OMat-S v1.0.0, corrected to them), in the DFT code (51 atoms): 80 s on 8 vCPUs (AMD EPYC).", "r²SCAN+rVV10 points that relax a cluster (first steps chosen on PET-MAD-S v1.6.0, corrected to them), in the DFT code, 2 runs (51 atoms): 72 to 92 s each on 8 vCPUs (AMD EPYC, AMD EPYC 9755).", "r²SCAN+rVV10 points that relax a cluster, with the search for lower states, in the DFT code, 2 runs (51 atoms): 584 to 1,003 s each on 16 vCPUs (AMD EPYC, Intel Xeon 6975P-C).", "r²SCAN+rVV10 points that relax a cluster, with the search for lower states (first steps chosen on PET-OMat-S v1.0.0, corrected to them), in the DFT code (51 atoms): 927 s on 16 vCPUs (Intel Xeon).", "PBEsol points that relax a cluster, with the search for lower states, in the DFT code (51 atoms): 177 s on 16 vCPUs (AMD EPYC).", "rev-vdW-DF2 points that relax a cluster, with the search for lower states, in the DFT code (51 atoms): 1,298 s on 16 vCPUs (Intel Xeon).", "r²SCAN+rVV10 single points of a cluster lifted off its slab, with the search for lower states, in the DFT code (3 atoms): 608 s on 8 vCPUs (AMD EPYC)."]}